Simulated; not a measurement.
{"property": "segregation of a dopant, solute or vacancy to a planar fault", "host": "InN", "host_structure": "wurtzite", "fault": "I2 stacking fault on (0 0 0 1)", "guest": "As on a site of N, neutral", "series": ["Guests on sites of N at the I2 stacking fault on (0 0 0 1) in wurtzite InN"], "definition": "A segregation energy is that of the cell with the guest at a site, less that with it at the reference, 11.1 Å from the fault's middle. A negative one means that the fault binds the guest. The record is for this charge alone, which needn't be the stable one.", "method": "r²SCAN, with plane waves and PAW, in a fixed periodic cell of 192 sites, in which the faults lie 23 Å apart and the guest 12.3 Å from its images. The learned potential PET-MAD, which knows no charge, relaxed 24 starts, with the guest or its neighbours pushed off each site. r²SCAN relaxed every atom, from each ideal site, shaken and without symmetry. The plane waves faded out smoothly about a cutoff of 510 eV, with Gaussian smearing of 0.01 eV, and energies are taken to zero width. The k-mesh was 2×2×1, shifted off Γ. The DFT code's search for lower electronic states ran on each final structure, and included magnetic ones. HSE06 and PBEsol repeated the main sites as single points on r²SCAN's structures, at 480 and 480 eV. The structures were scaled by 0.998 for PBEsol, which brings the pure host to that functional's own volume. There is no spin–orbit coupling, and no vibration or temperature. Neighbours are listed out to 2.64 Å, or to 1.22 times the nearest one's distance if that is more.", "known_errors": "No segregation energy has been checked against a measurement. Wider or longer cells moved ten guests' energies by 0.003 eV (3%) on average, and at most by 0.019. A search with about three times the starts, and harder shakes, changed one of 32 cases drawn at random by over 0.01 eV: an interstitial H, by 0.08. None of those guests had a lone pair.", "segregation_energy_on_the_site_nearest_the_fault's_middle_eV": {"r2SCAN": -0.145, "HSE06": -0.161, "PBEsol": -0.123}, "agreement": "The methods agree on the sign. They span 0.038, or 27% of their mean size.", "sites": [{"height_ang": -0.35, "segregation_energy_eV": {"r2SCAN": -0.145, "HSE06": -0.161, "PBEsol": -0.123}, "r2SCAN": {"without_the_guest": {"stacking": "cubic", "neighbours_ang": "3 In at 2.166, 1 In at 2.174", "bader_charge_e": -1.53}, "neighbours_ang": "3 In at 2.492, 1 In at 2.509", "move_off_the_site_ang": 0.02, "bader_charge_e": -0.98, "gap_on_a_mesh_that_misses_the_band_edges_eV": 1.07}}, {"height_ang": 2.52, "segregation_energy_eV": {"r2SCAN": -0.072, "HSE06": -0.081, "PBEsol": -0.06}, "r2SCAN": {"without_the_guest": {"stacking": "cubic", "neighbours_ang": "3 In at 2.164, 1 In at 2.174", "bader_charge_e": -1.54}, "neighbours_ang": "3 In at 2.492, 1 In at 2.500", "move_off_the_site_ang": 0.02, "bader_charge_e": -1.0, "gap_on_a_mesh_that_misses_the_band_edges_eV": 1.12}}, {"height_ang": -3.22, "segregation_energy_eV": {"r2SCAN": -0.069}, "r2SCAN": {"without_the_guest": {"stacking": "hexagonal", "neighbours_ang": "4 In at 2.165", "bader_charge_e": -1.54}, "neighbours_ang": "3 In at 2.490, 1 In at 2.509", "move_off_the_site_ang": 0.01, "bader_charge_e": -1.0, "gap_on_a_mesh_that_misses_the_band_edges_eV": 1.01}}, {"height_ang": 5.39, "segregation_energy_eV": {"r2SCAN": 0.008}, "r2SCAN": {"without_the_guest": {"stacking": "hexagonal", "neighbours_ang": "3 In at 2.162, 1 In at 2.168", "bader_charge_e": -1.55}, "neighbours_ang": "3 In at 2.491, 1 In at 2.500", "move_off_the_site_ang": 0.02, "bader_charge_e": -1.02, "gap_on_a_mesh_that_misses_the_band_edges_eV": 1.13}}, {"height_ang": -8.95, "segregation_energy_eV": {"r2SCAN": 0.0}, "r2SCAN": {"without_the_guest": {"stacking": "hexagonal", "neighbours_ang": "3 In at 2.163, 1 In at 2.168", "bader_charge_e": -1.55}, "neighbours_ang": "3 In at 2.491, 1 In at 2.506", "move_off_the_site_ang": 0.03, "bader_charge_e": -1.01, "gap_on_a_mesh_that_misses_the_band_edges_eV": 1.03}}, {"height_ang": 11.12, "role": "the reference", "stands_at_eV": 0.0, "r2SCAN": {"without_the_guest": {"stacking": "hexagonal", "neighbours_ang": "3 In at 2.163, 1 In at 2.168", "bader_charge_e": -1.55}, "neighbours_ang": "3 In at 2.491, 1 In at 2.506", "move_off_the_site_ang": 0.03, "bader_charge_e": -1.01, "gap_on_a_mesh_that_misses_the_band_edges_eV": 1.06}}], "change_in_the_fault's_energy_for_each_percent_of_those_sites_mJ_per_m2": {"about": "It's an estimate for dilute guests spread at random, with no segregation. One part sums the energies on the 4 atomic planes of N nearest the fault, and is uncertain by about 0.3, from the reference alone. The other is from the fault's own stress, as each per cent changes the lattice by +0.201%, taken as alike along all axes.", "r2SCAN": -1.9, "its_parts": {"from_the_sites": -4.1, "from_the_lattice": 2.2}}, "relaxation_volume_at_the_reference_from_the_cell's_pressure_r2SCAN_ang3": 18.9, "clean_fault_r2SCAN": {"energy_mJ_per_m2": 83.4, "expansion_along_the_normal_ang": 0.038, "volume_for_each_site_ang3": 15.62}, "perfect_crystal_r2SCAN": {"space_group": "P6_3mc (186)", "unstrained_cell_to_which_the_indices_refer": {"a_ang": 3.548, "b_ang": 3.548, "c_ang": 5.722, "alpha": 90.0, "beta": 90.0, "gamma": 120.0}, "bulk_modulus_at_fixed_shape_and_sites_GPa": 140, "unstrained_gap_eV": 0.08}, "structures_r2SCAN": {"about": "The atoms are those nearest the guest, in Å from it, with z along the fault's normal.", "cell_ang": [[10.643, -6.145, 0.0], [0.0, 12.289, 0.0], [-1.774, -1.024, 22.926]], "at_a_height_of_-0.35_ang": ["As 0.000 0.000 0.000", "In 2.032 1.173 0.839", "In -0.001 -2.346 0.839", "In -2.032 1.172 0.839", "In 0.000 0.000 -2.509", "N 0.000 2.111 -2.941", "N 1.828 -1.056 -2.941", "N -1.828 -1.056 -2.942", "N -1.829 3.152 0.023", "N 1.829 3.153 0.024", "N 3.645 0.007 0.024", "N 1.815 -3.160 0.023", "N -1.816 -3.161 0.023", "N -3.646 0.007 0.023", "N 1.828 1.055 2.992", "N -0.001 -2.112 2.992", "N -1.830 1.055 2.992"], "at_the_reference": ["As 0.000 0.000 0.000", "In -2.030 -1.172 0.843", "In 0.001 2.344 0.843", "In 2.030 -1.171 0.843", "In 0.000 0.000 -2.506", "In 0.000 0.000 3.537", "N -1.826 -1.054 -2.940", "N 1.827 -1.054 -2.940", "N 0.001 2.109 -2.940", "N -1.832 -3.149 0.030", "N 1.832 -3.149 0.031", "N -3.643 -0.012 0.030", "N -1.811 3.161 0.031", "N 1.812 3.162 0.031", "N 3.644 -0.012 0.031", "N -1.822 -1.052 2.985", "N 0.001 2.104 2.986", "N 1.823 -1.052 2.986"]}, "run_times": ["r²SCAN relaxation of the perfect crystal, in the DFT code (4 atoms): 14 s on 8 vCPUs (AMD EPYC).", "r²SCAN relaxation of a fault, with single points of it and of the perfect crystal, in the DFT code (16 atoms): 78 s on 16 vCPUs (AMD EPYC).", "a search of a guest's sites and forms on the learned potential PET-MAD (192 atoms): 131 s on 16 vCPUs (AMD EPYC).", "r²SCAN runs of the wide cell without a guest, in the DFT code, 2 runs (192 atoms): 42 to 160 s each on 16 vCPUs (AMD EPYC, Intel Xeon).", "r²SCAN relaxation and single point of a guest at one site, in the DFT code, 6 runs (192 atoms): 382 to 645 s each on 16 vCPUs (AMD EPYC, Intel Xeon).", "HSE06 single points on r²SCAN's structures, in the DFT code (192 atoms): 82 s on one H100.", "PBEsol search for the perfect crystal's volume, in the DFT code (4 atoms): 5 s on 8 vCPUs (AMD EPYC).", "PBEsol single points on r²SCAN's structures, in the DFT code, 3 runs (192 atoms): 375 to 504 s each on 16 vCPUs (Intel Xeon, Intel Xeon 6975P-C)."]}